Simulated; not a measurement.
{"property": "energy of slip along a plane", "host": "Nb", "host_structure": "bcc", "slip": "slip by [0 0 1] on (1 0 0)", "series": ["The slip by [0 0 1] on (1 0 0) in bcc crystals", "Slip in bcc Nb"], "definition": "It's the generalised stacking-fault energy: the excess over the perfect crystal, for each unit of area, as the crystal above a plane slips on that below. Its highest value is the unstable fault energy, and isn't a dislocation's Peierls barrier. On the straight path the atoms and the cell relax only along the normal. Its second half mirrors its first. No atom relaxes along the vector, and the plane keeps its smallest cell, so a lower route may exist.", "method": "r²SCAN, with plane waves and PAW, in a leaning periodic cell of 13 atoms with no vacuum, and one slip plane in its 21 Å. The learned potential PET-MAD mapped 143 shifts, up to 1.2 Å to either side of the straight path. It found no route over 4% lower, and r²SCAN's top fell by under 2% when it was shaken and freed sideways. The plane waves faded out smoothly about a cutoff of 330 eV, with Gaussian smearing of 0.2 eV, and energies are taken to zero width. It was relaxed on 14×14×2 (generalised) k-points, and its energy is on 26×26×4 (generalised). The DFT code's search for lower electronic states ran on each final structure, and included magnetic ones. PBEsol, RPBE and LDA repeated the highest points as single points on r²SCAN's structures, at 300, 300 and 300 eV. The structures were scaled by 0.991 for PBEsol, 1.008 for RPBE and 0.983 for LDA, which brings the pure host to that functional's own volume. There is no spin–orbit coupling, and no vibration or temperature. Neighbours are listed out to 3.49 Å, or to 1.22 times the nearest one's distance if that is more.", "known_errors": "The energy of slip hasn't been checked against measurements. Cells half as long again moved six curves' tops by 0.3% on average. A search on a wider grid, with about four times the points, found no lower unbroken path for any of 20 curves drawn at random.", "geometry_r2SCAN": {"vector_in_the_printed_cells_ang": [-3.304, 0.0, 0.0], "its_length_ang": 3.304, "gap_between_the_atomic_planes_ang": 1.652}, "straight_path": {"highest_energy_mJ_per_m2": {"r2SCAN": 2041, "PBEsol": 2106, "RPBE": 1919, "LDA": 2122}, "agreement": "The methods agree on the sign. They span 203, or 10% of their mean size.", "its_share_of_the_vector": 0.5, "steepest_slope_r2SCAN_GPa": 20.91, "curve_r2SCAN": {"share_of_the_vector": [0.083, 0.167, 0.25, 0.333, 0.417, 0.5], "energy_mJ_per_m2": [111, 468, 1013, 1545, 1912, 2041], "restoring_stress_GPa": [8.47, 17.62, 20.91, 17.11, 9.4, 0.0], "expansion_along_the_normal_ang": [0.01, 0.06, 0.13, 0.2, 0.22, 0.23], "shortest_distance_across_the_plane_ang": ["Nb–Nb 2.72", "Nb–Nb 2.63", "Nb–Nb 2.61", "Nb–Nb 2.63", "Nb–Nb 2.65", "Nb–Nb 2.67"]}, "at_the_highest_point_r2SCAN": {"on_the_coarser_mesh_mJ_per_m2": 2046, "nearest_inequivalent_atoms": [{"element": "Nb", "height_ang": -4.23, "neighbours_ang": "4 Nb at 2.858, 4 Nb at 2.872, 1 Nb at 3.185, 4 Nb at 3.304, 1 Nb at 3.313", "bader_charge_e": 0.06}, {"element": "Nb", "height_ang": -2.59, "neighbours_ang": "4 Nb at 2.797, 4 Nb at 2.858, 4 Nb at 3.304, 1 Nb at 3.318", "bader_charge_e": 0.02}, {"element": "Nb", "height_ang": -1.05, "neighbours_ang": "2 Nb at 2.670, 4 Nb at 2.797, 1 Nb at 3.185, 4 Nb at 3.304", "bader_charge_e": -0.09}], "cell_ang": [[3.304, 0.0, 0.0], [0.0, 3.304, 0.0], [0.0, -1.652, 21.707]], "atoms_ang": ["Nb 1.652 1.652 0.914", "Nb 0.000 0.000 2.570", "Nb 1.652 1.652 4.211", "Nb 0.000 0.000 5.883", "Nb 1.652 1.652 7.529", "Nb 0.000 0.000 9.067", "Nb 0.000 1.652 11.165", "Nb 1.652 0.000 12.703", "Nb 0.000 1.652 14.349", "Nb 1.652 0.000 16.021", "Nb 0.000 1.652 17.662", "Nb 1.652 0.000 19.319", "Nb 0.000 1.652 20.970"]}}, "perfect_crystal_r2SCAN": {"space_group": "Im-3m (229)", "unstrained_cell_to_which_the_indices_refer": {"a_ang": 3.304, "b_ang": 3.304, "c_ang": 3.304, "alpha": 90.0, "beta": 90.0, "gamma": 90.0}, "bulk_modulus_at_fixed_shape_and_sites_GPa": 174, "atoms": [{"element": "Nb", "neighbours_ang": "8 Nb at 2.861, 6 Nb at 3.304", "bader_charge_e": 0.0}]}, "run_times": ["r²SCAN relaxation of the perfect crystal, in the DFT code (1 atoms): 10 s on 8 vCPUs (AMD EPYC).", "a search of paths of slip on the learned potential PET-MAD (8 atoms): 28 s on 16 vCPUs (AMD EPYC).", "r²SCAN single points of the perfect crystal, in the DFT code (13 atoms): 178 s on 8 vCPUs (AMD EPYC).", "r²SCAN relaxations and single points along a slip, in the DFT code, 2 runs (13 atoms): 353 to 1,096 s each on 16 vCPUs (Intel Xeon, Intel Xeon 6975P-C).", "PBEsol search for the perfect crystal's volume, in the DFT code (1 atoms): 4 s on 8 vCPUs (AMD EPYC).", "PBEsol single points on r²SCAN's structures, in the DFT code (13 atoms): 105 s on 16 vCPUs (Intel Xeon 6975P-C).", "RPBE search for the perfect crystal's volume, in the DFT code (1 atoms): 4 s on 8 vCPUs (AMD EPYC).", "RPBE single points on r²SCAN's structures, in the DFT code (13 atoms): 67 s on 16 vCPUs (AMD EPYC).", "LDA search for the perfect crystal's volume, in the DFT code (1 atoms): 4 s on 8 vCPUs (AMD EPYC).", "LDA single points on r²SCAN's structures, in the DFT code (13 atoms): 95 s on 16 vCPUs (AMD EPYC 9755)."]}